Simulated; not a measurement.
{"material": "Imm2 Cu₂GeTe₃(010) on I-42d MgSiAs₂(100)", "family": "metals on semiconductors and insulators", "design": {"substrate": "MgSiAs2", "film": "Cu2GeTe3", "fit": 1}, "method": "One abrupt interface between two stoichiometric slabs in vacuum, at 0 K, with the film strained to the substrate. Indices are on the axes of each space group's standard setting. Each crystal was relaxed beforehand in r²SCAN+rVV10 in VASP. The learned potential PET-MAD ranked its faces and endings, and with D3 chose the arrangement, and but for magnetic metals and some other magnets set the film's thinning and inner displacements and each slab's far face, which DFT holds as they are. r²SCAN+rVV10 in our DFT code (PAW, 480 eV, dipole correction) relaxed up to 6 Å on each side of the interface, and the same atoms of each slab alone, for up to three pairs of endings. The values are those of the pair with the highest work of separation less the cost of its two cuts, which is the potential's less what the bare slabs gain in DFT. Band edges are those of the unstrained bulk crystals in HSE06, plus any spin–orbit shift from r²SCAN in VASP, lined up by the atoms' potentials in each slab's middle, and followed to the interface along any field there.", "check_against_measurements": {"summary": "The barriers were compared with published measurements on 249 pairs, whatever face was measured and with a pair's two barriers related by its measured gap, and were 0.45 eV off for electrons and 0.53 for holes (root mean square), with the largest misses on wide gaps. Their differences between two substrates under one metal beat predicting none, though for electrons only narrowly without the gaps of over 5 eV, but those between two metals on one substrate didn't: they were 0.44 eV off against 0.38, though 70% of those measured at 0.2 eV or more had the right sign. The works were compared with those of 62 pairs, mostly from liquid drops on ceramics or glass and then raised by 28% (the median by which the solid metals' calculated surface energies exceed their liquids' measured surface tensions), and were 0.76 J/m² too high on average, most of all on nitrides, SiC and diamond, and their differences were worse than predicting none (1.04 against 0.54 J/m²). The dipole is unchecked. Where two metals' barriers were calculated to differ by 0.65 eV or more, the measured difference was typically a third of that, so a ranking of metals is the calculation's, and may not hold in real contacts. The 25 electron barriers that were calculated at 0.6 eV or less, with 1.5 eV or more for holes, were 0.5 eV too low on average. About a fifth of the library was added after this comparison: most of its magnets, ordered alloys and semimetals, every crystal of over 24 atoms, and those with Pr, Nd or a noble gas. Eleven electron barriers with those metals, seven of them Cr's, were then 0.77 eV off, or 0.43 without Cr on BN, which was 2.2 eV too low. Three more were stopped unfinished.", "properties": {"electron barrier": {"bar": "missed, with an error in a change of substrate of 0.63 eV, against a bar of 0.40 and 1.31 for predicting no change", "least_change_taken_as_resolved": "0.65 eV"}, "hole barrier": {"bar": "missed, with an error in a change of substrate of 0.80 eV, against a bar of 0.40 and 1.71 for predicting no change", "least_change_taken_as_resolved": "0.8 eV"}}, "failed": {"a barrier's change between two metals on one substrate": "an error of 0.44 eV, against a bar of 0.40 and 0.38 for predicting no change", "work of separation": "an error in a change of 1.04 J/m², against a bar of 0.45 and 0.54 for predicting no change"}}, "warnings": ["Nothing tests how far the two crystals would react in time, or whether this interface could be grown. Other faces, endings or oxygen contents can give very different values."], "caution": "Some of these results are doubtful; see the notes after them.", "substrate": {"formula": "MgSiAs2", "space_group": "I-42d", "lattice_lengths_A": [5.901, 5.901, 10.67], "face": "(100)", "cells_in_the_ending": 1, "outer_planes_before_relaxing": "As₂, Mg₂Si₂ at 1.5 Å, As₃ at 2.9 Å (the cut goes through a plane of As₄, and leaves it partly filled, with As₂)", "on_the_relaxed_bare_face": "each element's outermost atom lies at a depth of 0.0 Å for As, 1.6 Å for Si and 1.7 Å for Mg", "hse06_gap_eV": 1.76, "r2scan_rvv10_gap_without_spin_orbit_coupling_eV": 1.47, "spin_orbit_coupling_included": true, "bare_ionisation_energy_eV": 5.53, "bare_electron_affinity_eV": 3.77}, "film": {"formula": "Cu2GeTe3", "space_group": "Imm2", "lattice_lengths_A": [4.28, 12.592, 5.886], "face": "(010)", "cells_in_the_ending": 1, "outer_planes_before_relaxing": "CuTe, GeTe at 2.2 Å", "on_the_relaxed_bare_face": "each element's outermost atom lies at a depth of 0.0 Å for Te, 0.7 Å for Cu and 2.2 Å for Ge", "note": "The lattice lengths are the unstrained crystal's, and the bare levels the strained film's.", "bare_work_function_eV": 4.66}, "fit": "5 cells of Cu₂GeTe₃(010) on 2 of MgSiAs₂(100), with [001] along [010], in 125.9 Å² and 188 atoms; the film is strained by +0.2% and −0.3% in the plane and +0.1% along its normal", "values": {"electron_barrier_eV": 1.15, "hole_barrier_eV": 0.61, "work_of_separation_J_per_m2": 0.76, "shortest_distance_across_A": 2.29, "interface_dipole_eV": -0.26}, "standard_errors": {"work_of_separation_J_per_m2": 0.03, "electron_barrier_eV": 0.02, "hole_barrier_eV": 0.02, "interface_dipole_eV": 0.09, "shortest_distance_across_A": 0.02}, "definitions": {"electron_barrier_eV": "The substrate's conduction edge less the Fermi level.", "hole_barrier_eV": "The Fermi level less the substrate's valence edge.", "work_of_separation_J_per_m2": "The energy to part the interface into two relaxed slabs, with the film still strained.", "shortest_distance_across_A": "The shortest distance between an atom of the substrate and one of the film.", "interface_dipole_eV": "How far joining raises the film's levels against the substrate's, from where a common vacuum level puts them.", "standard_errors": "Rough allowances for tied endings, a field in a slab, charge in r²SCAN's bands or a semimetal's gap on the k-mesh. They aren't statistical, and leave out the method's own error."}, "search": ["the learned potential PET-MAD, with D3's dispersion, relaxed 64 placings of 2 pairs of endings, and has a work of separation of 0.76 J/m² for this one", "MgSiAs₂ ends, before relaxing and in one cell of its face, in As₂, Mg₂Si₂ at 1.5 Å, As₃ at 2.9 Å (the cut goes through a plane of As₄, and leaves it partly filled, with As₂)", "Cu₂GeTe₃ ends, before relaxing and in one cell of its face, in CuTe, GeTe at 2.2 Å"], "other_endings": ["in the same DFT with MgSiAs₂ ending in MgSi, As₃ at 1.4 Å, As at 1.7 Å, Mg₂Si₂ at 3.0 Å (the cut goes through a plane of Mg₂Si₂, and leaves it partly filled, with MgSi), which ranks 0.05 J/m² behind: electron barrier 1.18 eV, hole barrier 0.58 eV, dipole −0.09 eV and work of separation 0.81 J/m², with a bare ionisation energy of 5.32 eV for MgSiAs₂ and Cu–Si nearest across (its joined cell's furthest atom, of Cu, moved 2.92 Å; less sure, for a rearranged joined cell, a rearranged bare slab and the start of a reaction or of mixing)", "another pair of endings ties with the first, in this ranking or in the potential's alone, so its values could have come first"], "bonding": "shortest distance across 2.29 Å (Cu–As, the film's atom first); contacts within 1.17 times their covalent radii and 0.7 Å of both atoms' shortest: Cu–As 2.4 per nm² at 2.29–2.53 Å, Cu–Si 0.8 per nm² at 2.33 Å, Te–Si 0.8 per nm² at 2.53 Å, Cu–Mg 0.8 per nm² at 2.59 Å, Te–As 1.6 per nm² at 2.60–2.64 Å, Te–Mg 3.2 per nm² at 2.73–3.10 Å", "structure": {"cell_A": [[5.901, 0.0, 0.0], [0.0, 21.339, 0.0], [0.0, 0.0, 50.4]], "symbols": "As As Mg Mg Si Si As As As As Mg Mg Si Si As As As As Mg Mg Si Si As As As As Mg Mg Si Si As As As As Mg Mg Si Si As As As As Mg Mg Si Si As As As As Mg Mg Si Si As As As As Mg Mg Si Si As As As As Mg Mg Si Si As As As As Mg Mg Si Si As As As As Mg Mg Si Si As As As As Mg Mg Si Si As As As As Mg Mg Si Si As As As As Mg Mg Si Si As As As As Mg Mg Si Si As As As As Mg Mg Si Si As As Te Cu Ge Te Cu Te Te Cu Ge Te Cu Te Te Cu Ge Te Cu Te Te Cu Ge Te Cu Te Te Cu Ge Te Cu Te Te Cu Ge Te Cu Te Te Cu Ge Te Cu Te Te Cu Ge Te Cu Te Te Cu Ge Te Cu Te Te Cu Ge Te Cu Te", "substrate_atoms": 128, "positions_from_the_learned_potential_A": [[1.78, 7.58, 7.26], [3.78, 9.16, 7.52], [2.56, 5.86, 9.02], [0.6, 1.8, 9.21], [2.55, 0.05, 8.89], [5.88, 8.21, 8.83], [1.26, 9.43, 10.4], [4.12, 1.33, 10.18], [4.72, 6.59, 10.17], [1.46, 3.97, 10.46], [5.72, 0.16, 11.92], [3.0, 7.98, 11.75], [5.89, 5.32, 11.77], [2.98, 2.68, 11.75], [4.43, 4.0, 13.04], [1.26, 6.67, 13.25], [1.69, 1.33, 13.25], [4.43, 9.34, 13.47], [2.95, 5.33, 14.73], [0.0, 2.67, 14.73], [2.95, 0.0, 14.73], [0.0, 8.0, 14.73], [1.48, 9.34, 15.99], [4.21, 1.33, 16.2], [4.64, 6.67, 16.2], [1.48, 4.0, 16.42], [0.0, 0.0, 17.68], [2.95, 8.0, 17.68], [0.0, 5.33, 17.68], [2.95, 2.67, 17.68], [4.43, 4.0, 18.94], [1.26, 6.67, 19.15], [1.69, 1.33, 19.15], [4.43, 9.34, 19.37], [2.95, 5.33, 20.63], [0.0, 2.67, 20.63], [2.95, 0.0, 20.63], [0.0, 8.0, 20.63], [1.48, 9.34, 21.89], [4.21, 1.33, 22.11], [4.64, 6.67, 22.11], [1.48, 4.0, 22.32], [0.0, 0.0, 23.58], [2.95, 8.0, 23.58], [0.0, 5.33, 23.58], [2.95, 2.67, 23.58], [4.43, 4.0, 24.84], [1.26, 6.67, 25.06], [1.69, 1.33, 25.06], [4.39, 9.41, 25.26], [2.95, 5.33, 26.49], [5.88, 2.64, 26.47], [2.97, 21.32, 26.57], [5.88, 8.08, 26.49], [1.5, 9.19, 27.92], [4.26, 1.33, 28.04], [4.66, 6.7, 27.89], [1.48, 3.93, 28.1], [0.43, 0.39, 29.33], [2.71, 7.08, 29.74], [0.21, 5.54, 29.28], [3.11, 2.92, 29.43], [4.31, 4.63, 30.54], [2.6, 1.02, 30.69], [1.78, 18.25, 7.26], [3.78, 19.83, 7.52], [2.56, 16.53, 9.02], [0.6, 12.47, 9.21], [2.55, 10.71, 8.89], [5.88, 18.88, 8.83], [1.26, 20.1, 10.4], [4.12, 12.0, 10.18], [4.72, 17.26, 10.17], [1.46, 14.64, 10.46], [5.72, 10.83, 11.92], [3.0, 18.65, 11.75], [5.89, 15.99, 11.77], [2.98, 13.35, 11.75], [4.43, 14.67, 13.04], [1.26, 17.34, 13.25], [1.69, 12.0, 13.25], [4.43, 20.01, 13.47], [2.95, 16.0, 14.73], [0.0, 13.34, 14.73], [2.95, 10.67, 14.73], [0.0, 18.67, 14.73], [1.48, 20.01, 15.99], [4.21, 12.0, 16.2], [4.64, 17.34, 16.2], [1.48, 14.67, 16.42], [0.0, 10.67, 17.68], [2.95, 18.67, 17.68], [0.0, 16.0, 17.68], [2.95, 13.34, 17.68], [4.43, 14.67, 18.94], [1.26, 17.34, 19.15], [1.69, 12.0, 19.15], [4.43, 20.01, 19.37], [2.95, 16.0, 20.63], [0.0, 13.34, 20.63], [2.95, 10.67, 20.63], [0.0, 18.67, 20.63], [1.48, 20.01, 21.89], [4.21, 12.0, 22.11], [4.64, 17.34, 22.11], [1.48, 14.67, 22.32], [0.0, 10.67, 23.58], [2.95, 18.67, 23.58], [0.0, 16.0, 23.58], [2.95, 13.34, 23.58], [4.43, 14.67, 24.84], [1.26, 17.34, 25.06], [1.69, 12.0, 25.06], [4.42, 20.04, 25.24], [2.96, 16.02, 26.56], [5.77, 13.18, 26.46], [2.88, 10.63, 26.62], [5.86, 18.7, 26.49], [1.48, 19.91, 27.82], [4.12, 12.01, 28.08], [4.64, 17.47, 28.06], [1.29, 14.63, 28.02], [5.82, 10.65, 29.52], [2.54, 18.12, 29.52], [0.03, 16.04, 29.44], [2.83, 13.5, 29.4], [4.06, 15.1, 30.67], [1.64, 12.19, 30.98], [4.14, 3.53, 43.14], [3.02, 1.4, 42.44], [5.38, 3.54, 40.88], [1.12, 1.4, 40.83], [2.6, 1.4, 38.76], [3.98, 3.54, 38.68], [1.04, 1.4, 36.74], [5.58, 3.54, 36.71], [2.53, 1.51, 34.61], [4.14, 3.7, 34.61], [5.49, 3.96, 32.46], [1.27, 5.95, 32.3], [4.14, 7.8, 43.14], [3.02, 5.67, 42.44], [5.38, 7.8, 40.88], [1.12, 5.67, 40.83], [2.6, 5.67, 38.76], [3.98, 7.8, 38.68], [1.04, 5.67, 36.77], [5.7, 7.86, 36.85], [2.48, 5.83, 34.63], [4.1, 7.91, 34.87], [5.41, 7.63, 32.76], [4.22, 9.06, 31.08], [4.14, 12.07, 43.14], [3.02, 9.93, 42.44], [5.38, 12.07, 40.88], [1.12, 9.94, 40.83], [2.6, 9.94, 38.76], [3.98, 12.07, 38.68], [1.09, 10.01, 36.7], [5.55, 12.08, 36.65], [2.23, 9.84, 34.29], [4.07, 11.99, 34.48], [3.08, 10.94, 32.29], [0.7, 14.21, 32.4], [4.14, 16.34, 43.14], [3.02, 14.2, 42.44], [5.38, 16.34, 40.88], [1.12, 14.21, 40.83], [2.6, 14.21, 38.76], [3.98, 16.34, 38.68], [1.06, 14.2, 36.68], [5.51, 16.31, 36.62], [2.48, 14.12, 34.47], [4.15, 16.24, 34.44], [1.79, 16.12, 30.99], [1.25, 18.5, 32.19], [4.14, 20.61, 43.14], [3.02, 18.47, 42.44], [5.38, 20.61, 40.88], [1.12, 18.47, 40.83], [2.6, 18.47, 38.76], [3.98, 20.61, 38.68], [1.06, 18.43, 36.66], [5.59, 20.57, 36.67], [2.56, 18.39, 34.5], [4.11, 20.59, 34.57], [0.01, 20.63, 32.81], [0.83, 1.67, 32.55]], "relaxed_positions_A": [[1.78, 7.58, 7.26], [3.78, 9.16, 7.52], [2.56, 5.86, 9.02], [0.6, 1.8, 9.21], [2.55, 0.05, 8.89], [5.88, 8.21, 8.83], [1.26, 9.43, 10.4], [4.12, 1.33, 10.18], [4.72, 6.59, 10.17], [1.46, 3.97, 10.46], [5.72, 0.16, 11.92], [3.0, 7.98, 11.75], [5.89, 5.32, 11.77], [2.98, 2.68, 11.75], [4.43, 4.0, 13.04], [1.26, 6.67, 13.25], [1.69, 1.33, 13.25], [4.43, 9.34, 13.47], [2.95, 5.33, 14.73], [0.0, 2.67, 14.73], [2.95, 0.0, 14.73], [0.0, 8.0, 14.73], [1.48, 9.34, 15.99], [4.21, 1.33, 16.2], [4.64, 6.67, 16.2], [1.48, 4.0, 16.42], [0.0, 0.0, 17.68], [2.95, 8.0, 17.68], [0.0, 5.33, 17.68], [2.95, 2.67, 17.68], [4.43, 4.0, 18.94], [1.26, 6.67, 19.15], [1.69, 1.33, 19.15], [4.43, 9.34, 19.37], [2.95, 5.33, 20.63], [0.0, 2.67, 20.63], [2.95, 0.0, 20.63], [0.0, 8.0, 20.63], [1.48, 9.34, 21.89], [4.21, 1.33, 22.11], [4.64, 6.67, 22.11], [1.48, 4.0, 22.32], [0.0, 0.0, 23.58], [2.95, 8.0, 23.58], [0.0, 5.33, 23.58], [2.95, 2.67, 23.58], [4.43, 4.0, 24.84], [1.26, 6.67, 25.06], [1.69, 1.33, 25.06], [4.4, 9.38, 25.3], [2.95, 5.34, 26.53], [5.88, 2.64, 26.46], [2.95, 21.29, 26.53], [5.89, 8.04, 26.54], [1.44, 9.37, 27.86], [4.23, 1.31, 27.97], [4.64, 6.68, 27.99], [1.44, 3.92, 28.13], [0.3, 0.29, 29.29], [2.9, 7.92, 29.52], [-0.03, 5.24, 29.38], [2.98, 2.72, 29.43], [4.19, 4.27, 30.68], [2.47, 0.81, 30.69], [1.78, 18.25, 7.26], [3.78, 19.83, 7.52], [2.56, 16.53, 9.02], [0.6, 12.47, 9.21], [2.55, 10.71, 8.89], [5.88, 18.88, 8.83], [1.26, 20.1, 10.4], [4.12, 12.0, 10.18], [4.72, 17.26, 10.17], [1.46, 14.64, 10.46], [5.72, 10.83, 11.92], [3.0, 18.65, 11.75], [5.89, 15.99, 11.77], [2.98, 13.35, 11.75], [4.43, 14.67, 13.04], [1.26, 17.34, 13.25], [1.69, 12.0, 13.25], [4.43, 20.01, 13.47], [2.95, 16.0, 14.73], [0.0, 13.34, 14.73], [2.95, 10.67, 14.73], [0.0, 18.67, 14.73], [1.48, 20.01, 15.99], [4.21, 12.0, 16.2], [4.64, 17.34, 16.2], [1.48, 14.67, 16.42], [0.0, 10.67, 17.68], [2.95, 18.67, 17.68], [0.0, 16.0, 17.68], [2.95, 13.34, 17.68], [4.43, 14.67, 18.94], [1.26, 17.34, 19.15], [1.69, 12.0, 19.15], [4.43, 20.01, 19.37], [2.95, 16.0, 20.63], [0.0, 13.34, 20.63], [2.95, 10.67, 20.63], [0.0, 18.67, 20.63], [1.48, 20.01, 21.89], [4.21, 12.0, 22.11], [4.64, 17.34, 22.11], [1.48, 14.67, 22.32], [0.0, 10.67, 23.58], [2.95, 18.67, 23.58], [0.0, 16.0, 23.58], [2.95, 13.34, 23.58], [4.43, 14.67, 24.84], [1.26, 17.34, 25.06], [1.69, 12.0, 25.06], [4.42, 20.03, 25.22], [2.98, 16.03, 26.57], [5.81, 13.23, 26.47], [2.93, 10.7, 26.59], [5.86, 18.69, 26.48], [1.49, 19.9, 27.79], [4.12, 12.09, 28.08], [4.65, 17.49, 28.08], [1.3, 14.67, 28.04], [5.94, 10.91, 29.52], [2.55, 18.11, 29.52], [0.1, 16.12, 29.46], [2.87, 13.61, 29.42], [4.1, 15.2, 30.7], [1.75, 12.28, 31.05], [4.22, 3.53, 43.23], [3.1, 1.39, 42.54], [5.45, 3.53, 40.98], [1.2, 1.4, 40.93], [2.68, 1.4, 38.85], [4.06, 3.53, 38.78], [1.13, 1.4, 36.87], [5.75, 3.58, 36.91], [2.68, 1.47, 34.78], [4.23, 3.66, 34.86], [5.17, 3.39, 32.55], [1.27, 6.35, 31.25], [4.22, 7.8, 43.23], [3.1, 5.66, 42.54], [5.45, 7.8, 40.98], [1.2, 5.66, 40.93], [2.68, 5.66, 38.85], [4.06, 7.8, 38.78], [1.19, 5.71, 36.83], [5.7, 7.82, 36.86], [2.34, 5.66, 34.4], [4.18, 7.68, 34.79], [5.41, 7.5, 32.61], [4.46, 9.38, 31.23], [4.22, 12.06, 43.23], [3.1, 9.93, 42.54], [5.45, 12.06, 40.98], [1.2, 9.93, 40.93], [2.68, 9.93, 38.85], [4.06, 12.07, 38.78], [1.2, 9.93, 36.76], [5.66, 12.04, 36.77], [2.33, 9.76, 34.32], [4.12, 12.01, 34.64], [3.17, 11.12, 32.45], [0.7, 14.26, 32.45], [4.22, 16.33, 43.23], [3.1, 14.2, 42.54], [5.45, 16.33, 40.98], [1.2, 14.2, 40.93], [2.68, 14.2, 38.85], [4.06, 16.33, 38.78], [1.13, 14.2, 36.8], [5.58, 16.31, 36.73], [2.52, 14.17, 34.54], [4.23, 16.33, 34.56], [1.79, 16.18, 31.07], [1.32, 18.46, 32.34], [4.22, 20.6, 43.23], [3.1, 18.46, 42.54], [5.45, 20.6, 40.98], [1.2, 18.47, 40.93], [2.68, 18.47, 38.85], [4.06, 20.6, 38.78], [1.12, 18.42, 36.83], [5.69, 20.57, 36.82], [2.59, 18.41, 34.64], [4.22, 20.57, 34.73], [0.12, 20.58, 33.0], [0.99, 1.59, 32.69]], "largest_force_eV_per_A": 0.042}, "notes_on_the_results": {"known_limit": "Against measurements of liquid metals on crystals with a gap, this method's works of separation did worse than predicting no change. They are those of ideal, clean faces, and can be many times the measured ones, above all on diamond, SiC and nitrides. Our DFT code often warns that a k-mesh, which is shifted off Γ, lacks the crystal's symmetry. For 107 bulk crystals with that warning, the HSE06 gaps were within 0.1 eV of VASP's. Its effect on the slabs is untested. ", "warnings": ["MgSiAs₂'s bare levels, and so the dipole, are those of its partly filled plane, and may be far from a real surface's. So may the line-up, where the crystals hardly bond.", "The joined cell has rearranged, moving an atom of Te in Cu₂GeTe₃ by 2.9 Å, and another search could end elsewhere.", "The crystals have begun to react or mix, and the values include that. These atoms have lost at least half of their shortest bonds to their own crystal, and are bonded to the other: 1 Te of Cu₂GeTe₃ (from Ge to Si)."]}, "run_times": ["structure search with the learned potential PET-MAD and D3 (188 atoms): 597 s on 16 vCPUs (AMD EPYC).", "r²SCAN+rVV10 potentials and edges of a bulk crystal in our DFT code (8 atoms): 14 s on 16 vCPUs (Intel Xeon).", "HSE06 band edges of a bulk crystal in our DFT code (8 atoms): 16 s on 16 vCPUs (AMD EPYC).", "r²SCAN+rVV10 relaxation of a slab in our DFT code (188 atoms): 1,950 s on 60 vCPUs (AMD EPYC).", "r²SCAN+rVV10 single point of a slab in our DFT code, 5 runs (60 to 188 atoms): 119 to 866 s each on 16 vCPUs (AMD EPYC, Intel Xeon).", "r²SCAN+rVV10 relaxation of a slab in our DFT code, 4 runs (60 to 188 atoms): 119 to 1,583 s each on 16 vCPUs (AMD EPYC).", "r²SCAN+rVV10 relaxation of a slab in our DFT code, with no result as it stopped with an error, 2 runs: 2,850 to 3,310 s each on 16 vCPUs (AMD EPYC)."]}